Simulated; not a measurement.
{"material": "Pnma YAlO₃(110) on R-3c NaNO₃(0001)", "family": "junctions of semiconductors and insulators", "design": {"substrate": "NaNO3", "film": "YAlO3", "fit": 1}, "method": "One abrupt interface between two stoichiometric slabs in vacuum, at 0 K, with the film strained to the substrate. Indices are on the axes of each space group's standard setting. Each crystal was relaxed beforehand in r²SCAN+rVV10 in VASP. The learned potential PET-MAD ranked its faces and endings, and with D3 chose the arrangement, and but for magnetic metals and some other magnets set the film's thinning and inner displacements and each slab's far face, which DFT holds as they are. r²SCAN+rVV10 in our DFT code (PAW, 480 eV, dipole correction) relaxed up to 6 Å on each side of the interface, and the same atoms of each slab alone, for up to three pairs of endings. The values are those of the pair with the highest work of separation less the cost of its two cuts, which is the potential's less what the bare slabs gain in DFT. Band edges are those of the unstrained bulk crystals in HSE06, plus any spin–orbit shift from r²SCAN in VASP, lined up by the atoms' potentials in each slab's middle, and followed to the interface along any field there.", "check_against_measurements": {"summary": "The valence offsets were compared with published measurements on 103 pairs, whatever face was measured, and the conduction offsets on 40, many of them derived from measured gaps. They were 0.91 and 0.93 eV off (root mean square). Half of the valence offsets were within 0.38 eV, but 19 missed by over 1 eV, and the worst by 3.9 eV. Sorted afterwards, those with a face that is said to be made neutral by a partly filled plane, or with a warning of a field, did no better than predicting no change, and those with a gap of over 6 eV were about 1.2 eV off. The work and the dipole are unchecked. About a fifth of the library was added after this comparison: most of its magnets, ordered alloys and semimetals, every crystal of over 24 atoms, and those with Pr, Nd or a noble gas.", "properties": {"valence offset": {"bar": "missed, with a mean error in a change of 0.92 eV, against a bar of 0.35 and 1.76 for predicting no change", "least_change_taken_as_resolved": "0.95 eV"}, "conduction offset": {"bar": "missed, with a mean error in a change of 0.70 eV, against a bar of 0.35 and 1.42 for predicting no change", "least_change_taken_as_resolved": "0.95 eV"}}}, "known_limit": "Our DFT code often warns that a k-mesh, which is shifted off Γ, lacks the crystal's symmetry. For 107 bulk crystals with that warning, the HSE06 gaps were within 0.1 eV of VASP's. Its effect on the slabs is untested.", "warnings": ["Nothing tests how far the two crystals would react in time, or whether this interface could be grown. Other faces, endings or oxygen contents can give very different values."], "caution": "Some of these results are doubtful; see the notes after them.", "substrate": {"formula": "NaNO3", "space_group": "R-3c", "lattice_lengths_A": [5.034, 5.034, 15.959], "face": "(0001)", "cells_in_the_ending": 2, "outer_planes_before_relaxing": "NO₃, Na₂ at 1.3 Å, N₂O₆ at 2.7 Å", "on_the_relaxed_bare_face": "each element's outermost atom lies at a depth of 0.0 Å for O, 0.1 Å for N and 1.1 Å for Na", "hse06_gap_eV": 5.13, "r2scan_rvv10_gap_without_spin_orbit_coupling_eV": 3.61, "spin_orbit_coupling_included": false, "bare_ionisation_energy_eV": 8.17, "bare_electron_affinity_eV": 3.04}, "film": {"formula": "YAlO3", "space_group": "Pnma", "lattice_lengths_A": [5.308, 7.359, 5.168], "face": "(110)", "cells_in_the_ending": 1, "outer_planes_before_relaxing": "YO, O₂ at 0.5 Å, Al₂ at 1.3 Å, YO₂ at 2.1 Å (the cut goes through a plane of Y₂O₄, and leaves it partly filled, with YO₂)", "on_the_relaxed_bare_face": "each element's outermost atom lies at a depth of 0.0 Å for O, 0.1 Å for Y and 1.3 Å for Al", "note": "The lattice lengths are the unstrained crystal's, and the bare levels the strained film's.", "hse06_gap_eV": 7.36, "r2scan_rvv10_gap_without_spin_orbit_coupling_eV": 6.24, "spin_orbit_coupling_included": true, "bare_ionisation_energy_eV": 6.95, "bare_electron_affinity_eV": -0.41}, "fit": "1 cell of YAlO₃(110) on 2 of NaNO₃(0001), with [001] along [11-20], in 43.9 Å² and 160 atoms; the film is strained by −2.6% and −3.9% in the plane and +1.7% along its normal", "values": {"valence_offset_eV": 1.39, "conduction_offset_eV": 3.62, "work_of_separation_J_per_m2": 1.0, "shortest_distance_across_A": 1.99, "interface_dipole_eV": 0.16, "alignment": "staggered (type II), with the lower conduction edge in NaNO₃ and the higher valence edge in YAlO₃"}, "standard_errors": {}, "definitions": {"valence_offset_eV": "The film's valence edge less the substrate's.", "conduction_offset_eV": "The film's conduction edge less the substrate's.", "work_of_separation_J_per_m2": "The energy to part the interface into two relaxed slabs, with the film still strained.", "shortest_distance_across_A": "The shortest distance between an atom of the substrate and one of the film.", "interface_dipole_eV": "How far joining raises the film's levels against the substrate's, from where a common vacuum level puts them."}, "search": ["the learned potential PET-MAD, with D3's dispersion, relaxed 64 placings of 2 pairs of endings, and has a work of separation of 1.19 J/m² for this one", "NaNO₃(0001) is made neutral by a partly filled outer plane, and ends, before relaxing and in 2 cells of its face, in NO₃, Na₂ at 1.3 Å, N₂O₆ at 2.7 Å", "YAlO₃ ends, before relaxing and in one cell of its face, in YO, O₂ at 0.5 Å, Al₂ at 1.3 Å, YO₂ at 2.1 Å (the cut goes through a plane of Y₂O₄, and leaves it partly filled, with YO₂)"], "other_endings": ["in the same DFT with YAlO₃ ending in O₂, YO at 0.4 Å, Al₂ at 1.2 Å, YO₂ at 2.0 Å (the cut goes through a plane of YO₅, and leaves it partly filled, with O₂), which ranks 0.03 J/m² behind: valence offset +1.16 eV, conduction offset +3.39 eV, dipole +0.62 eV and work of separation 0.96 J/m², with a bare ionisation energy of 7.63 eV for YAlO₃ and Al–O nearest across (its joined cell's furthest atom, of O, moved 1.15 Å)"], "bonding": "shortest distance across 1.99 Å (Al–O, the film's atom first); contacts within 1.17 times their covalent radii and 0.7 Å of both atoms' shortest: Al–O 2.3 per nm² at 1.99 Å, O–Na 6.8 per nm² at 2.24–2.39 Å, Y–O 4.6 per nm² at 2.56–2.61 Å", "structure": {"cell_A": [[-2.517, 4.36, 0.0], [-7.552, -4.36, 0.0], [0.0, 0.0, 53.76]], "symbols": "N O O O Na Na N O O O N O O O Na Na N O O O N O O O Na Na N O O O N O O O Na Na N O O O N O O O Na Na N O O O N O O O Na Na N O O O N O O O Na Na N O O O Y O O O Al Al O Y O O O O Y O Al Al O Y O O O O Y O Al Al O Y O O O O Y O Al Al O Y O O O O Y O Al Al O Y O O O O Y O Al Al O Y O O O O Y O Al Al O Y O O O O Y O Al Al O Y O O O O Y O Al Al O O O Y", "substrate_atoms": 70, "positions_from_the_learned_potential_A": [[-7.54, 1.29, 7.48], [-7.87, 0.08, 7.45], [-6.34, 1.61, 7.42], [-5.92, -2.2, 7.61], [-5.25, -0.16, 8.49], [-7.33, -4.16, 8.7], [-7.57, -1.44, 10.14], [-6.96, -0.35, 10.17], [-8.81, -1.46, 9.98], [-6.95, -2.51, 10.27], [-2.52, -1.42, 9.82], [-1.89, -0.34, 9.64], [-3.75, -1.39, 10.0], [-4.42, 1.85, 9.8], [-2.55, 1.4, 11.26], [-4.98, -2.84, 11.44], [-5.0, 0.01, 12.75], [-5.65, -1.06, 12.8], [-3.75, -0.01, 12.7], [-5.61, 1.1, 12.72], [-0.03, -0.01, 12.69], [-3.17, 3.27, 12.62], [-8.85, 0.0, 12.72], [-0.67, 1.07, 12.73], [-2.52, -1.45, 14.09], [-7.55, -1.45, 14.09], [-5.03, -2.91, 15.42], [-4.41, -1.82, 15.42], [-6.29, -2.91, 15.42], [-6.92, 0.36, 15.42], [-2.52, 1.45, 15.42], [-1.89, 2.54, 15.42], [-3.78, 1.45, 15.42], [-1.89, 0.36, 15.42], [-0.0, -0.0, 16.75], [-5.03, -0.0, 16.75], [-2.52, -1.45, 18.08], [-5.66, 1.82, 18.08], [-3.78, 2.91, 18.08], [-3.15, -0.36, 18.08], [-7.55, -1.45, 18.08], [-8.18, -2.54, 18.08], [-6.29, -1.45, 18.08], [-8.18, -0.36, 18.08], [-2.52, 1.45, 19.41], [-5.03, -2.91, 19.41], [-4.98, -0.02, 20.89], [-4.26, 1.0, 20.97], [-6.22, 0.1, 20.86], [-4.45, -1.15, 20.86], [-0.02, 0.01, 20.78], [-6.92, -3.29, 20.79], [-1.27, 0.03, 20.78], [-1.94, 3.27, 20.78], [-7.58, -1.4, 22.0], [-4.99, 2.89, 22.08], [-2.37, 1.3, 23.59], [-2.88, 0.18, 23.94], [-1.15, 1.35, 23.37], [-3.1, 2.3, 23.49], [-5.04, -2.66, 23.6], [-7.97, 0.52, 23.56], [-6.33, 1.92, 23.78], [-5.82, -1.71, 23.47], [-9.88, -0.2, 24.87], [-5.79, 0.04, 25.01], [-8.1, -2.05, 26.14], [-7.92, -0.85, 25.97], [-1.68, 1.78, 25.94], [-7.15, -2.81, 26.47], [-3.38, -1.1, 46.27], [-1.41, -0.25, 46.34], [-4.47, 0.9, 46.07], [-5.54, -1.44, 45.76], [-5.78, 0.18, 44.99], [-0.77, 0.33, 44.89], [-5.82, 2.1, 44.37], [-3.54, 1.78, 44.19], [-7.31, -0.02, 44.12], [-7.87, -2.61, 44.0], [-2.29, 3.57, 43.96], [-2.23, 0.05, 43.85], [-5.67, -2.43, 43.79], [-4.75, -0.2, 43.51], [-3.28, -1.08, 42.82], [-8.29, -1.1, 42.99], [-4.3, 2.4, 42.17], [-0.82, 0.25, 41.98], [-4.36, -2.2, 41.86], [-6.83, -1.46, 41.82], [-8.7, 0.35, 41.8], [-1.74, 2.22, 41.71], [-5.63, 0.38, 41.52], [-3.23, 0.1, 41.37], [-3.24, 1.82, 40.7], [-5.76, -2.54, 40.72], [-3.24, 3.55, 39.99], [-8.43, -1.1, 39.84], [-4.73, 1.43, 39.69], [-5.32, -1.08, 39.6], [-7.2, 0.74, 39.6], [-7.15, -2.87, 39.51], [-3.11, -0.94, 39.36], [-2.18, 1.26, 39.21], [-0.69, 0.39, 38.51], [-5.72, 0.39, 38.51], [-9.26, -0.48, 37.8], [-5.81, -2.64, 37.65], [-1.77, -0.71, 37.5], [-4.24, 0.04, 37.41], [-6.13, 1.86, 37.41], [-6.71, -0.65, 37.32], [-3.01, 1.87, 37.17], [-8.2, -2.77, 37.02], [-8.21, -1.04, 36.32], [-3.17, -1.04, 36.32], [-8.21, 0.69, 35.61], [-5.85, 0.39, 35.46], [-2.15, 2.92, 35.31], [-2.73, 0.41, 35.22], [-4.62, 2.23, 35.22], [-4.57, -1.38, 35.13], [-0.53, 0.56, 34.98], [-7.15, -1.61, 34.83], [-5.65, -2.48, 34.13], [-3.14, 1.88, 34.13], [-6.68, 1.02, 33.42], [-3.23, -1.15, 33.27], [-6.74, -3.58, 33.12], [-1.65, 1.53, 33.04], [-3.54, 3.35, 33.03], [-4.13, 0.84, 32.95], [-7.98, -0.99, 32.8], [-5.62, -1.28, 32.65], [-5.62, 0.45, 31.91], [-0.59, 0.45, 31.91], [-5.62, 2.18, 31.27], [-3.22, 1.89, 31.07], [-7.13, 0.06, 30.96], [-7.72, -2.43, 30.87], [-9.59, -0.62, 30.84], [-1.99, 0.1, 30.75], [-5.52, -2.33, 30.64], [-4.55, -0.12, 30.45], [-3.07, -1.02, 29.78], [-8.12, -0.97, 29.68], [-4.13, 2.46, 29.09], [-0.66, 0.33, 28.84], [-4.14, -2.17, 28.81], [-6.58, -1.28, 28.75], [-8.54, 0.54, 28.66], [-1.58, 2.3, 28.61], [-5.32, 0.47, 28.39], [-3.03, 0.21, 28.19], [-3.08, 2.04, 27.62], [-5.63, -2.37, 27.73], [-3.3, 3.66, 26.88], [-4.55, 1.44, 26.51], [-4.92, -1.4, 26.48], [-2.85, -0.87, 26.19]], "relaxed_positions_A": [[-7.54, 1.29, 7.48], [-7.87, 0.08, 7.45], [-6.34, 1.61, 7.42], [-5.92, -2.2, 7.61], [-5.25, -0.16, 8.49], [-7.33, -4.16, 8.7], [-7.57, -1.44, 10.14], [-6.96, -0.35, 10.17], [-8.81, -1.46, 9.98], [-6.95, -2.51, 10.27], [-2.52, -1.42, 9.82], [-1.89, -0.34, 9.64], [-3.75, -1.39, 10.0], [-4.42, 1.85, 9.8], [-2.55, 1.4, 11.26], [-4.98, -2.84, 11.44], [-5.0, 0.01, 12.75], [-5.65, -1.06, 12.8], [-3.75, -0.01, 12.7], [-5.61, 1.1, 12.72], [-0.03, -0.01, 12.69], [-3.17, 3.27, 12.62], [-8.85, 0.0, 12.72], [-0.67, 1.07, 12.73], [-2.52, -1.45, 14.09], [-7.55, -1.45, 14.09], [-5.03, -2.91, 15.42], [-4.41, -1.82, 15.42], [-6.29, -2.91, 15.42], [-6.92, 0.36, 15.42], [-2.52, 1.45, 15.42], [-1.89, 2.54, 15.42], [-3.78, 1.45, 15.42], [-1.89, 0.36, 15.42], [0.0, 0.0, 16.75], [-5.03, 0.0, 16.75], [-2.52, -1.45, 18.08], [-5.66, 1.82, 18.08], [-3.78, 2.91, 18.08], [-3.15, -0.36, 18.08], [-7.55, -1.45, 18.08], [-8.18, -2.54, 18.08], [-6.29, -1.45, 18.08], [-8.18, -0.36, 18.08], [-2.52, 1.45, 19.41], [-5.03, -2.91, 19.41], [-5.01, -0.05, 20.79], [-4.37, 1.02, 20.88], [-6.26, -0.03, 20.74], [-4.4, -1.14, 20.77], [-0.06, 0.0, 20.72], [-7.01, -3.26, 20.69], [-1.31, -0.03, 20.73], [-1.93, 3.29, 20.74], [-7.65, -1.45, 22.09], [-5.02, 2.87, 22.15], [-2.49, 1.15, 23.64], [-2.99, 0.06, 24.07], [-1.28, 1.17, 23.35], [-3.19, 2.16, 23.53], [-5.13, -2.79, 23.35], [-8.3, 0.49, 23.34], [-6.4, 1.53, 23.41], [-5.73, -1.7, 23.31], [-9.91, -0.23, 24.9], [-5.69, 0.01, 25.05], [-8.08, -2.02, 26.12], [-7.81, -0.87, 25.79], [-1.67, 1.85, 25.92], [-7.22, -2.77, 26.66], [-3.27, -0.99, 46.28], [-1.29, -0.13, 46.36], [-4.35, 1.02, 46.09], [-5.42, -1.33, 45.77], [-5.66, 0.3, 45.0], [-0.66, 0.45, 44.9], [-5.71, 2.22, 44.38], [-3.42, 1.9, 44.2], [-7.19, 0.09, 44.13], [-7.75, -2.49, 44.01], [-2.18, 3.69, 43.98], [-2.12, 0.17, 43.86], [-5.55, -2.31, 43.8], [-4.64, -0.08, 43.52], [-3.17, -0.97, 42.83], [-8.18, -0.98, 43.0], [-4.19, 2.52, 42.18], [-0.71, 0.36, 41.99], [-4.24, -2.08, 41.87], [-6.71, -1.34, 41.83], [-8.58, 0.47, 41.81], [-1.63, 2.34, 41.72], [-5.52, 0.5, 41.53], [-3.12, 0.21, 41.38], [-3.12, 1.94, 40.71], [-5.65, -2.42, 40.73], [-3.13, 3.67, 40.0], [-8.32, -0.98, 39.85], [-4.62, 1.55, 39.7], [-5.2, -0.96, 39.61], [-7.09, 0.86, 39.61], [-7.04, -2.75, 39.52], [-3.0, -0.82, 39.37], [-2.07, 1.37, 39.22], [-0.57, 0.51, 38.52], [-5.61, 0.51, 38.52], [-9.15, -0.36, 37.81], [-5.7, -2.53, 37.66], [-1.66, -0.59, 37.51], [-4.12, 0.16, 37.42], [-6.01, 1.98, 37.42], [-6.6, -0.53, 37.34], [-2.9, 1.99, 37.18], [-8.09, -2.65, 37.03], [-8.09, -0.93, 36.33], [-3.06, -0.93, 36.33], [-8.09, 0.8, 35.63], [-5.73, 0.51, 35.47], [-2.03, 3.04, 35.32], [-2.62, 0.53, 35.24], [-4.5, 2.35, 35.23], [-4.45, -1.26, 35.15], [-0.41, 0.67, 34.99], [-7.03, -1.49, 34.84], [-5.54, -2.36, 34.14], [-3.02, 2.0, 34.14], [-6.56, 1.13, 33.44], [-3.11, -1.03, 33.28], [-6.63, -3.46, 33.13], [-1.54, 1.65, 33.05], [-3.43, 3.47, 33.05], [-4.01, 0.96, 32.96], [-7.87, -0.88, 32.81], [-5.5, -1.16, 32.66], [-5.51, 0.56, 31.96], [-0.46, 0.57, 31.93], [-5.52, 2.28, 31.25], [-3.09, 2.02, 31.11], [-6.97, 0.17, 30.9], [-7.6, -2.31, 30.87], [-9.46, -0.48, 30.84], [-1.85, 0.22, 30.78], [-5.42, -2.22, 30.64], [-4.42, -0.02, 30.52], [-2.95, -0.87, 29.82], [-8.02, -0.88, 29.67], [-4.04, 2.57, 29.13], [-0.55, 0.42, 28.82], [-4.05, -1.91, 28.69], [-6.48, -1.2, 28.68], [-8.38, 0.64, 28.66], [-1.51, 2.41, 28.62], [-5.33, 0.65, 28.63], [-2.91, 0.32, 28.31], [-3.02, 2.06, 27.67], [-5.56, -2.31, 27.65], [-3.3, 3.64, 26.87], [-4.49, 1.31, 26.65], [-4.81, -1.87, 26.15], [-2.92, -0.91, 26.44]], "largest_force_eV_per_A": 0.076}, "notes_on_the_results": {"warnings": ["NaNO₃'s bare levels, and so the dipole, are those of its partly filled plane, and may be far from a real surface's. So may the line-up, where the crystals hardly bond.", "In the slab of YAlO₃, the elements' potentials have shifted from the bulk's by amounts that differ by 0.38 eV, and their mean places its edges.", "YAlO₃'s bare levels, and so the dipole, are those of its partly filled plane, and may be far from a real surface's. So may the line-up, where the crystals hardly bond."]}, "run_times": ["structure search with the learned potential PET-MAD and D3 (160 atoms): 1,732 s on 16 vCPUs (AMD EPYC).", "r²SCAN+rVV10 potentials and edges of a bulk crystal in our DFT code, 2 runs (10 to 20 atoms): 6 to 11 s each on 16 vCPUs (AMD EPYC).", "HSE06 band edges of a bulk crystal in our DFT code, 2 runs (10 to 20 atoms): 7 to 8 s each on 16 vCPUs (AMD EPYC).", "r²SCAN+rVV10 relaxation of a slab in our DFT code, 5 runs (70 to 160 atoms): 64 to 812 s each on 16 vCPUs (AMD EPYC, Intel Xeon).", "r²SCAN+rVV10 single point of a slab in our DFT code, 5 runs (70 to 160 atoms): 29 to 190 s each on 16 vCPUs (AMD EPYC, Intel Xeon)."]}